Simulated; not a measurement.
{"formula": "Tl2RaO2", "space_group": "R-3m", "property": "Bader charges", "method": {"name": "r²SCAN+rVV10, with Bader's analysis of the density", "program": "our DFT code", "known_error": "In our tests on over 100 crystals, our DFT code's and VASP's mean charges of an element differed by 0.01 e in the median, and by about 0.3 e at most, in perchlorates, where our DFT code's match a calculation with all the electrons."}, "notes": ["A Bader charge is not an oxidation state: in a salt it's usually smaller, and in an alloy it also counts how the atoms share the space.", "Our own script averages the atoms' charges, and gives any maximum of the density on a bond between two like atoms of a non-metal or metalloid to those atoms.", "The values leave out spin–orbit coupling.", "The remaining notes are on the crystal's structure and ground state.", "Nearly all the compounds of Ra from which the hull is built are copies of like elements' compounds, so a missing competing phase is likelier than usual.", "The gap in r²SCAN+rVV10 is typically 20 to 30% too narrow, by our tests.", "With spin–orbit coupling a gap in r²SCAN+rVV10 is usually too narrow, so it needn't be nearer the real one than the gap without."], "structure": {"cell": {"a": 3.819, "c": 27.429}, "sites": [["Tl", "6c", 0, 0, 0.2209], ["Ra", "3a", 0, 0, 0], ["O", "6c", 0, 0, 0.3933]], "relaxed_in": "r²SCAN+rVV10", "starting_structure": "a guess, made by putting other elements into another crystal's structure, with its cell estimated from like compounds, by learned potentials and a fit to DFT's volumes"}, "values": {"mean_charges_e": {"Tl": 0.55, "Ra": 1.53, "O": -1.31}, "mean_basin_volumes_Å3": {"Tl": 29.7, "Ra": 25.9, "O": 15.1}}, "ground_state": {"method": "r²SCAN+rVV10", "program": "our DFT code", "energy_above_hull_meV_per_atom": 14, "magnetic_order": "none"}, "run_times": {"this_property": ["Our DFT code, r²SCAN+rVV10 single point with Bader charges (5 atoms, 432 k-points): 15 s on 4 vCPUs (Intel Xeon)."]}}